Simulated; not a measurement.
{"material": "P6₃/mmc Pm(0001) on Fm-3m MnS(100)", "family": "metals on semiconductors and insulators", "design": {"substrate": "MnS", "film": "Pm", "fit": 1}, "method": "Our DFT code. r²SCAN+rVV10 with PAW at 480 eV and a dipole correction, on two stoichiometric slabs that meet at one interface, in vacuum. A metal's slab is about 12 Å thick, and another's about 18 to 22 Å, or less in the densest crystals. The learned potential PET-MAD, with D3, thins the strained film, relaxes each slab's far face, and searches the placings of a few stored endings. It moves a magnetic metal, and some other magnets, only as a whole, and those thin as a usual metal does. For up to three pairs of endings, DFT then relaxes up to 6 Å on each side of the interface, with the rest of the film rigid, and the same atoms of each slab alone. The values are those of the pair with the highest work of separation less the cost of its two cuts, which is the potential's less what the bare slabs gain in DFT. Band edges are the unstrained bulk crystals' in HSE06, plus spin–orbit shifts from r²SCAN in VASP where an element is as heavy as Cu (in a magnet, only with Se, Br, Te or I). They are lined up by the atoms' potentials in each slab's middle, and followed to the interface along any field there. Where a metal's carriers enter r²SCAN's own bands, they are read just behind the relaxed atoms. The crystals were relaxed once beforehand in VASP's r²SCAN+rVV10, and PET-MAD ranked their faces.", "check_against_measurements": {"summary": "The barriers were compared with published measurements on 249 pairs, whatever face was measured and with a pair's two barriers related by its measured gap, and were 0.45 eV off for electrons and 0.53 for holes (root mean square), with the largest misses on wide gaps. Their differences between two substrates under one metal beat predicting none, though for electrons only narrowly without the gaps of over 5 eV, but those between two metals on one substrate didn't: they were 0.44 eV off against 0.38, though 70% of those measured at 0.2 eV or more had the right sign. The works were compared with those of 62 pairs, mostly from liquid drops on ceramics or glass and then raised by 28% (the median by which the solid metals' calculated surface energies exceed their liquids' measured surface tensions), and were 0.76 J/m² too high on average, most of all on nitrides, SiC and diamond, and their differences were worse than predicting none (1.04 against 0.54 J/m²). The dipole is unchecked. Where two metals' barriers were calculated to differ by 0.65 eV or more, the measured difference was typically a third of that, so a ranking of metals is the calculation's, and may not hold in real contacts. The 25 electron barriers that were calculated at 0.6 eV or less, with 1.5 eV or more for holes, were 0.5 eV too low on average. About a fifth of the library was added after this comparison: most of its magnets, ordered alloys and semimetals, every crystal of over 24 atoms, and those with Pr, Nd or a noble gas. Eleven electron barriers with those metals, seven of them Cr's, were then 0.77 eV off, or 0.43 without Cr on BN, which was 2.2 eV too low. Three more were stopped unfinished.", "properties": {"electron barrier": {"bar": "missed, with an error in a change of substrate of 0.63 eV, against a bar of 0.40 and 1.31 for predicting no change", "least_change_taken_as_resolved": "0.65 eV"}, "hole barrier": {"bar": "missed, with an error in a change of substrate of 0.80 eV, against a bar of 0.40 and 1.71 for predicting no change", "least_change_taken_as_resolved": "0.8 eV"}}, "failed": {"a barrier's change between two metals on one substrate": "an error of 0.44 eV, against a bar of 0.40 and 0.38 for predicting no change", "work of separation": "an error in a change of 1.04 J/m², against a bar of 0.45 and 0.54 for predicting no change"}}, "known_limit": "Against measurements of liquid metals on crystals with a gap, this method's works of separation did worse than predicting no change. They are those of ideal, clean faces, and can be many times the measured ones, above all on diamond, SiC and nitrides. Our DFT code often warns that a k-mesh, which is shifted off Γ, lacks the crystal's symmetry. For 107 bulk crystals with that warning, the HSE06 gaps were within 0.1 eV of VASP's. Its effect on the slabs is untested.", "no_result": "The electrons did not reach self-consistency.", "run_times": ["structure search with the learned potential PET-MAD and D3 (188 atoms): 259 s on 16 vCPUs (Intel Xeon).", "r²SCAN+rVV10 potentials and edges of a bulk crystal in our DFT code (4 atoms): 8 s on 16 vCPUs (AMD EPYC).", "HSE06 band edges of a bulk crystal in our DFT code (4 atoms): 10 s on 16 vCPUs (Intel Xeon).", "a step, with no result: 13,911 s on 60 vCPUs (Intel Xeon).", "r²SCAN+rVV10 relaxation of a slab in our DFT code (140 atoms): 179 s on 16 vCPUs (AMD EPYC).", "r²SCAN+rVV10 single point of a slab in our DFT code (140 atoms): 69 s on 60 vCPUs (AMD EPYC).", "r²SCAN+rVV10 relaxation of a slab in our DFT code (48 atoms): 645 s on 16 vCPUs (Intel Xeon).", "r²SCAN+rVV10 single point of a slab in our DFT code (48 atoms): 188 s on 16 vCPUs (Intel Xeon).", "a step, with no result as it stopped with an error, 2 runs: 1,357 to 1,381 s each on 16 vCPUs (Intel Xeon)."]}